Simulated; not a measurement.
{"formula": "TiRh", "space_group": "Cmcm", "property": "Bader charges", "method": {"name": "r²SCAN, with Bader's analysis of the density", "program": "our DFT code", "known_error": "In our tests on over 100 crystals, our DFT code's and VASP's mean charges of an element differed by 0.01 e in the median, and by about 0.3 e at most, in perchlorates, where our DFT code's match a calculation with all the electrons."}, "notes": ["Sites are numbered by element in the order of the structure's list, and are given only where an element's atoms differ by 0.05 e or more.", "A Bader charge is not an oxidation state: in a salt it's usually smaller, and in an alloy it also counts how the atoms share the space.", "Our own script averages the atoms' charges, and gives any maximum of the density on a bond between two like atoms of a non-metal or metalloid to those atoms.", "Electrons between the atoms, as in an electride, count as an atom's unless the density has a maximum there."], "caution": "The crystal's structure or ground state is in some doubt; see the notes after the results.", "values": {"mean_charges_e": {"Ti": 1.48, "Rh": -1.48}, "charges_of_unlike_sites_e": {"Rh1": -1.32, "Rh2": -1.64}, "mean_basin_volumes_Å3": {"Ti": 9.6, "Rh": 20.5}}, "structure": {"cell": {"a": 3.026, "b": 18.694, "c": 4.264}, "sites": [["Ti", "4c", 0, 0.0603, 0.25], ["Ti", "4c", 0, 0.8035, 0.25], ["Rh", "4c", 0, 0.4425, 0.25], ["Rh", "4c", 0, 0.6692, 0.25]], "relaxed_in": "r²SCAN", "starting_structure": "a guess, made by putting other elements into another crystal's structure, and relaxing or resizing it with learned potentials"}, "ground_state": {"method": "r²SCAN", "program": "our DFT code", "energy_above_hull_meV_per_atom": 0, "magnetic_order": "none"}, "notes_on_the_results": {"notes": ["The remaining notes are on the crystal's structure and ground state.", "Learned potentials relaxed some other structures of this formula and put them higher, and DFT didn't calculate them, so one may still be lower."]}, "run_times": {"this_property": ["Our DFT code, r²SCAN single point with Bader charges (8 atoms, 720 k-points): 29 s on 4 vCPUs (Intel Xeon)."]}}